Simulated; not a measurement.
{"material": "Fm-3m Ag(111) on C2/c BeP₂(110)", "family": "metals on semiconductors and insulators", "design": {"substrate": "BeP2", "film": "Ag", "fit": 1}, "method": "One abrupt interface between two stoichiometric slabs in vacuum, at 0 K, with the film strained to the substrate. Indices are on the axes of each space group's standard setting. Each crystal was relaxed beforehand in r²SCAN+rVV10 in VASP. The learned potential PET-MAD ranked its faces and endings, and with D3 chose the arrangement, and but for magnetic metals and some other magnets set the film's thinning and inner displacements and each slab's far face, which DFT holds as they are. r²SCAN+rVV10 in our DFT code (PAW, 480 eV, dipole correction) relaxed up to 6 Å on each side of the interface, and the same atoms of each slab alone, for up to three pairs of endings. The values are those of the pair with the highest work of separation less the cost of its two cuts, which is the potential's less what the bare slabs gain in DFT. Band edges are those of the unstrained bulk crystals in HSE06, plus any spin–orbit shift from r²SCAN in VASP, lined up by the atoms' potentials in each slab's middle, and followed to the interface along any field there.", "check_against_measurements": {"summary": "The barriers were compared with published measurements on 249 pairs, whatever face was measured and with a pair's two barriers related by its measured gap, and were 0.45 eV off for electrons and 0.53 for holes (root mean square), with the largest misses on wide gaps. Their differences between two substrates under one metal beat predicting none, though for electrons only narrowly without the gaps of over 5 eV, but those between two metals on one substrate didn't: they were 0.44 eV off against 0.38, though 70% of those measured at 0.2 eV or more had the right sign. The works were compared with those of 62 pairs, mostly from liquid drops on ceramics or glass and then raised by 28% (the median by which the solid metals' calculated surface energies exceed their liquids' measured surface tensions), and were 0.76 J/m² too high on average, most of all on nitrides, SiC and diamond, and their differences were worse than predicting none (1.04 against 0.54 J/m²). The dipole is unchecked. Where two metals' barriers were calculated to differ by 0.65 eV or more, the measured difference was typically a third of that, so a ranking of metals is the calculation's, and may not hold in real contacts. The 25 electron barriers that were calculated at 0.6 eV or less, with 1.5 eV or more for holes, were 0.5 eV too low on average. About a fifth of the library was added after this comparison: most of its magnets, ordered alloys and semimetals, every crystal of over 24 atoms, and those with Pr, Nd or a noble gas. Eleven electron barriers with those metals, seven of them Cr's, were then 0.77 eV off, or 0.43 without Cr on BN, which was 2.2 eV too low. Three more were stopped unfinished.", "properties": {"electron barrier": {"bar": "missed, with an error in a change of substrate of 0.63 eV, against a bar of 0.40 and 1.31 for predicting no change", "least_change_taken_as_resolved": "0.65 eV"}, "hole barrier": {"bar": "missed, with an error in a change of substrate of 0.80 eV, against a bar of 0.40 and 1.71 for predicting no change", "least_change_taken_as_resolved": "0.8 eV"}}, "failed": {"a barrier's change between two metals on one substrate": "an error of 0.44 eV, against a bar of 0.40 and 0.38 for predicting no change", "work of separation": "an error in a change of 1.04 J/m², against a bar of 0.45 and 0.54 for predicting no change"}}, "warnings": ["Nothing tests how far the two crystals would react in time, or whether this interface could be grown. Other faces, endings or oxygen contents can give very different values."], "caution": "Some of these results are doubtful; see the notes after them.", "substrate": {"formula": "BeP2", "space_group": "C2/c", "lattice_lengths_A": [10.013, 10.014, 7.905], "face": "(110)", "cells_in_the_ending": 1, "outer_planes_before_relaxing": "P₂, BeP at 0.3 Å, Be₂P₂ at 1.3 Å, BeP₃ at 2.5 Å", "on_the_relaxed_bare_face": "each element's outermost atom lies at a depth of 0.0 Å for P and 0.7 Å for Be", "hse06_gap_eV": 1.55, "r2scan_rvv10_gap_without_spin_orbit_coupling_eV": 1.04, "spin_orbit_coupling_included": false, "bare_ionisation_energy_eV": 6.02, "bare_electron_affinity_eV": 4.47}, "film": {"formula": "Ag", "space_group": "Fm-3m", "lattice_lengths_A": [4.083, 4.083, 4.083], "face": "(111)", "cells_in_the_ending": 1, "outer_planes_before_relaxing": "Ag, Ag at 2.4 Å", "note": "The lattice lengths are the unstrained crystal's, and the bare levels the strained film's.", "bare_work_function_eV": 4.46}, "fit": "15 cells of Ag(111) on 2 of BeP₂(110), with [2-31] along [001], in 109.1 Å² and 267 atoms; the film is strained by +3.7% and −2.8% in the plane and −0.2% along its normal", "values": {"electron_barrier_eV": 0.75, "hole_barrier_eV": 0.8, "work_of_separation_J_per_m2": 1.08, "shortest_distance_across_A": 2.39, "interface_dipole_eV": -0.76}, "standard_errors": {}, "definitions": {"electron_barrier_eV": "The substrate's conduction edge less the Fermi level.", "hole_barrier_eV": "The Fermi level less the substrate's valence edge.", "work_of_separation_J_per_m2": "The energy to part the interface into two relaxed slabs, with the film still strained.", "shortest_distance_across_A": "The shortest distance between an atom of the substrate and one of the film.", "interface_dipole_eV": "How far joining raises the film's levels against the substrate's, from where a common vacuum level puts them."}, "search": ["the learned potential PET-MAD, with D3's dispersion, relaxed 32 placings, and has a work of separation of 1.19 J/m² for this one", "BeP₂ ends, before relaxing and in one cell of its face, in P₂, BeP at 0.3 Å, Be₂P₂ at 1.3 Å, BeP₃ at 2.5 Å"], "other_endings": [], "bonding": "shortest distance across 2.39 Å (Ag–P, the film's atom first); contacts within 1.17 times their covalent radii and 0.7 Å of both atoms' shortest: Ag–P 8.2 per nm² at 2.39–2.80 Å, Ag–Be 8.2 per nm² at 2.47–2.81 Å", "structure": {"cell_A": [[1.765, 7.705, 0.0], [-14.162, 0.0, 0.0], [0.0, 0.0, 51.2]], "symbols": "P P P Be Be Be P P Be P P P P P P Be P P Be Be Be P P P P P P Be Be Be P P Be P P P P P P Be P P Be Be Be P P P P P P Be Be Be P P Be P P P P P P Be P P Be Be Be P P P P P P Be Be Be P P Be P P P P P P Be P P Be Be Be P P P P P P Be Be Be P P Be P P P P P P Be P P Be Be Be P P P P P P Be Be Be P P Be P P P P P P Be P P Be Be Be P P P P P P Be Be Be P P Be P P P P P P Be P P Be Be Be P P P P P P Be Be Be P P Be P P P P P P Be P P Be Be Be P P P Ag Ag Ag Ag Ag Ag Ag Ag Ag Ag Ag Ag Ag Ag Ag Ag Ag Ag Ag Ag Ag Ag Ag Ag Ag Ag Ag Ag Ag Ag Ag Ag Ag Ag Ag Ag Ag Ag Ag Ag Ag Ag Ag Ag Ag Ag Ag Ag Ag Ag Ag Ag Ag Ag Ag Ag Ag Ag Ag Ag Ag Ag Ag Ag Ag Ag Ag Ag Ag Ag Ag Ag Ag Ag Ag", "substrate_atoms": 192, "positions_from_the_learned_potential_A": [[-3.49, 3.69, 6.54], [-0.05, 3.72, 6.53], [-1.78, 5.0, 6.93], [-5.31, 4.61, 7.17], [-1.76, 1.06, 8.27], [-5.32, 1.08, 8.25], [-3.53, 2.12, 8.08], [-0.01, 2.13, 8.06], [-1.78, 5.63, 8.96], [-5.3, 5.74, 8.96], [-0.05, 6.91, 9.29], [-3.49, 6.94, 9.29], [-3.56, 2.83, 10.21], [0.02, 2.84, 10.19], [-1.78, 4.09, 10.43], [-5.31, 4.14, 10.43], [0.02, 7.7, 11.35], [-5.33, 0.03, 11.35], [-3.52, 1.15, 11.6], [-0.02, 1.19, 11.61], [-1.78, 4.8, 12.44], [-5.31, 4.85, 12.46], [-0.03, 6.06, 12.79], [-3.51, 6.08, 12.8], [-3.57, 2.04, 13.59], [0.03, 2.06, 13.6], [-1.78, 3.26, 13.93], [-5.31, 3.31, 13.95], [0.02, 6.95, 14.78], [-3.56, 6.97, 14.79], [-3.52, 0.38, 15.05], [-0.01, 0.42, 15.06], [-1.77, 4.0, 15.93], [-5.31, 4.06, 15.94], [-0.03, 5.28, 16.18], [-3.51, 5.3, 16.19], [-3.58, 1.19, 17.09], [0.03, 1.21, 17.1], [-1.78, 2.43, 17.34], [-5.31, 2.49, 17.35], [0.01, 6.07, 18.22], [-3.56, 6.11, 18.23], [-1.75, 7.23, 18.49], [-5.34, 7.25, 18.5], [-1.78, 3.18, 19.33], [-5.3, 3.22, 19.35], [-0.03, 4.43, 19.69], [-3.51, 4.45, 19.69], [-3.57, 0.41, 20.49], [0.03, 0.43, 20.49], [-1.78, 1.64, 20.83], [-5.31, 1.69, 20.84], [0.02, 5.33, 21.68], [-3.56, 5.35, 21.68], [-1.76, 6.47, 21.94], [-5.33, 6.5, 21.95], [-1.77, 2.38, 22.82], [-5.3, 2.44, 22.83], [-0.03, 3.66, 23.07], [-3.51, 3.68, 23.08], [-1.81, 7.27, 23.99], [-5.28, 7.29, 23.99], [-1.78, 0.81, 24.24], [-5.31, 0.87, 24.24], [0.01, 4.45, 25.12], [-3.56, 4.48, 25.13], [-1.75, 5.6, 25.39], [-5.34, 5.62, 25.39], [-1.78, 1.55, 26.23], [-5.3, 1.6, 26.24], [-0.03, 2.81, 26.58], [-3.51, 2.83, 26.58], [-1.81, 6.5, 27.38], [-5.29, 6.52, 27.38], [-1.78, 0.02, 27.72], [-5.31, 0.07, 27.73], [0.02, 3.69, 28.55], [-3.58, 3.73, 28.55], [-1.76, 4.83, 28.83], [-5.34, 4.88, 28.85], [-1.78, 0.77, 29.73], [-5.3, 0.81, 29.73], [-0.03, 2.05, 29.94], [-3.52, 2.08, 29.94], [-1.82, 5.62, 30.9], [-5.3, 5.66, 30.91], [-0.02, 6.84, 31.12], [-3.55, 6.9, 31.12], [0.01, 2.87, 32.01], [-3.59, 2.93, 31.99], [-1.77, 3.95, 32.25], [-5.35, 4.04, 32.32], [-0.03, 7.69, 32.99], [-3.53, 7.63, 33.11], [-0.03, 1.11, 33.29], [-3.52, 1.19, 33.29], [-10.57, 3.69, 6.54], [-7.13, 3.72, 6.53], [-8.86, 5.0, 6.93], [-12.39, 4.61, 7.17], [-8.84, 1.06, 8.27], [-12.4, 1.08, 8.25], [-10.61, 2.12, 8.08], [-7.09, 2.13, 8.06], [-8.86, 5.63, 8.96], [-12.39, 5.74, 8.96], [-7.14, 6.91, 9.29], [-10.57, 6.94, 9.29], [-10.65, 2.83, 10.21], [-7.06, 2.84, 10.19], [-8.86, 4.09, 10.43], [-12.39, 4.14, 10.43], [-7.06, 7.7, 11.35], [-12.41, 0.03, 11.35], [-10.6, 1.15, 11.6], [-7.1, 1.19, 11.61], [-8.86, 4.8, 12.44], [-12.39, 4.85, 12.46], [-7.11, 6.06, 12.79], [-10.59, 6.08, 12.8], [-10.65, 2.04, 13.59], [-7.05, 2.06, 13.6], [-8.86, 3.26, 13.93], [-12.39, 3.31, 13.95], [-7.06, 6.95, 14.78], [-10.64, 6.97, 14.79], [-10.6, 0.38, 15.05], [-7.09, 0.42, 15.06], [-8.86, 4.0, 15.93], [-12.39, 4.06, 15.94], [-7.11, 5.28, 16.18], [-10.59, 5.3, 16.19], [-10.66, 1.19, 17.09], [-7.05, 1.21, 17.1], [-8.86, 2.43, 17.34], [-12.39, 2.49, 17.35], [-7.07, 6.07, 18.22], [-10.64, 6.11, 18.23], [-8.84, 7.23, 18.49], [-12.42, 7.25, 18.5], [-8.86, 3.18, 19.33], [-12.39, 3.22, 19.35], [-7.11, 4.43, 19.69], [-10.59, 4.45, 19.69], [-10.65, 0.41, 20.49], [-7.05, 0.43, 20.49], [-8.86, 1.64, 20.83], [-12.39, 1.69, 20.84], [-7.06, 5.33, 21.68], [-10.64, 5.35, 21.68], [-8.84, 6.47, 21.94], [-12.41, 6.5, 21.95], [-8.86, 2.38, 22.82], [-12.39, 2.44, 22.83], [-7.11, 3.66, 23.07], [-10.59, 3.68, 23.08], [-8.89, 7.27, 23.99], [-12.37, 7.29, 23.99], [-8.86, 0.81, 24.24], [-12.39, 0.87, 24.24], [-7.07, 4.45, 25.12], [-10.64, 4.48, 25.13], [-8.83, 5.6, 25.39], [-12.42, 5.62, 25.39], [-8.86, 1.55, 26.23], [-12.38, 1.6, 26.24], [-7.11, 2.81, 26.58], [-10.59, 2.83, 26.58], [-8.89, 6.5, 27.38], [-12.37, 6.52, 27.38], [-8.86, 0.02, 27.72], [-12.39, 0.07, 27.73], [-7.06, 3.7, 28.55], [-10.64, 3.73, 28.55], [-8.83, 4.83, 28.84], [-12.41, 4.86, 28.83], [-8.86, 0.76, 29.74], [-12.38, 0.82, 29.74], [-7.12, 2.04, 29.92], [-10.58, 2.08, 29.95], [-8.88, 5.61, 30.92], [-12.37, 5.64, 30.89], [-7.1, 6.88, 31.18], [-10.62, 6.87, 31.09], [-7.06, 2.87, 31.98], [-10.63, 2.89, 32.03], [-8.82, 3.96, 32.31], [-12.41, 4.0, 32.28], [-7.08, 7.62, 33.16], [-10.64, 7.6, 33.06], [-7.09, 1.18, 33.36], [-10.62, 1.15, 33.35], [-6.05, 0.33, 44.67], [-5.92, 1.99, 42.32], [-4.48, 1.08, 39.99], [-5.9, 0.18, 37.61], [-5.76, 2.11, 35.37], [-3.22, 0.33, 44.67], [-3.09, 1.99, 42.32], [-1.65, 1.08, 39.99], [-3.07, 0.14, 37.65], [-2.9, 1.99, 35.48], [-2.98, 5.47, 44.67], [-2.85, 7.13, 42.32], [-1.42, 6.22, 39.99], [-2.84, 5.26, 37.58], [-2.74, 6.88, 35.35], [-4.51, 2.9, 44.67], [-4.39, 4.56, 42.32], [-2.95, 3.65, 39.99], [-4.36, 2.77, 37.69], [-4.24, 4.45, 34.95], [-0.38, 0.33, 44.67], [-0.25, 1.99, 42.32], [-12.98, 1.08, 39.99], [-0.23, 0.14, 37.65], [-0.05, 2.0, 35.51], [-0.15, 5.47, 44.67], [-0.02, 7.13, 42.32], [1.42, 6.22, 39.99], [-0.01, 5.27, 37.57], [0.11, 6.92, 35.31], [-1.68, 2.9, 44.67], [-1.55, 4.56, 42.32], [-0.12, 3.65, 39.99], [-1.51, 2.77, 37.71], [-1.37, 4.46, 34.91], [-11.71, 0.33, 44.67], [-11.58, 1.99, 42.32], [-10.14, 1.08, 39.99], [-11.56, 0.16, 37.64], [-11.37, 2.05, 35.48], [-11.48, 5.47, 44.67], [-11.35, 7.13, 42.32], [-9.91, 6.22, 39.99], [-11.33, 5.26, 37.58], [-11.18, 6.87, 35.36], [-13.01, 2.9, 44.67], [-12.88, 4.56, 42.32], [-11.44, 3.65, 39.99], [-12.81, 2.78, 37.72], [-12.7, 4.48, 34.92], [-8.88, 0.33, 44.67], [-8.75, 1.99, 42.32], [-7.31, 1.08, 39.99], [-8.72, 0.15, 37.65], [-8.54, 1.92, 35.39], [-8.65, 5.47, 44.67], [-8.52, 7.13, 42.32], [-7.08, 6.22, 39.99], [-8.5, 5.28, 37.58], [-8.34, 6.9, 35.3], [-10.18, 2.9, 44.67], [-10.05, 4.56, 42.32], [-8.61, 3.65, 39.99], [-9.96, 2.78, 37.7], [-9.78, 4.43, 34.99], [-5.81, 5.47, 44.67], [-5.69, 7.13, 42.32], [-4.25, 6.22, 39.99], [-5.67, 5.27, 37.56], [-5.59, 6.87, 35.26], [-7.35, 2.9, 44.67], [-7.22, 4.56, 42.32], [-5.78, 3.65, 39.99], [-7.17, 2.78, 37.69], [-7.03, 4.59, 34.35]], "relaxed_positions_A": [[-3.49, 3.69, 6.54], [-0.05, 3.72, 6.53], [-1.78, 5.0, 6.93], [-5.31, 4.61, 7.17], [-1.76, 1.06, 8.27], [-5.32, 1.08, 8.25], [-3.53, 2.12, 8.08], [-0.01, 2.13, 8.06], [-1.78, 5.63, 8.96], [-5.3, 5.74, 8.96], [-0.05, 6.91, 9.29], [-3.49, 6.94, 9.29], [-3.56, 2.83, 10.21], [0.02, 2.84, 10.19], [-1.78, 4.09, 10.43], [-5.31, 4.14, 10.43], [0.02, 7.7, 11.35], [-5.33, 0.03, 11.35], [-3.52, 1.15, 11.6], [-0.02, 1.19, 11.61], [-1.78, 4.8, 12.44], [-5.31, 4.85, 12.46], [-0.03, 6.06, 12.79], [-3.51, 6.08, 12.8], [-3.57, 2.04, 13.59], [0.03, 2.06, 13.6], [-1.78, 3.26, 13.93], [-5.31, 3.31, 13.95], [0.02, 6.95, 14.78], [-3.56, 6.97, 14.79], [-3.52, 0.38, 15.05], [-0.01, 0.42, 15.06], [-1.77, 4.0, 15.93], [-5.31, 4.06, 15.94], [-0.03, 5.28, 16.18], [-3.51, 5.3, 16.19], [-3.58, 1.19, 17.09], [0.03, 1.21, 17.1], [-1.78, 2.43, 17.34], [-5.31, 2.49, 17.35], [0.01, 6.07, 18.22], [-3.56, 6.11, 18.23], [-1.75, 7.23, 18.49], [-5.34, 7.25, 18.5], [-1.78, 3.18, 19.33], [-5.3, 3.22, 19.35], [-0.03, 4.43, 19.69], [-3.51, 4.45, 19.69], [-3.57, 0.41, 20.49], [0.03, 0.43, 20.49], [-1.78, 1.64, 20.83], [-5.31, 1.69, 20.84], [0.02, 5.33, 21.68], [-3.56, 5.35, 21.68], [-1.76, 6.47, 21.94], [-5.33, 6.5, 21.95], [-1.77, 2.38, 22.82], [-5.3, 2.44, 22.83], [-0.03, 3.66, 23.07], [-3.51, 3.68, 23.08], [-1.81, 7.27, 23.99], [-5.28, 7.29, 23.99], [-1.78, 0.81, 24.24], [-5.31, 0.87, 24.24], [0.01, 4.45, 25.12], [-3.56, 4.48, 25.13], [-1.75, 5.6, 25.39], [-5.34, 5.62, 25.39], [-1.78, 1.55, 26.23], [-5.3, 1.6, 26.24], [-0.03, 2.81, 26.58], [-3.51, 2.83, 26.58], [-1.81, 6.5, 27.38], [-5.29, 6.52, 27.38], [-1.78, 0.02, 27.72], [-5.31, 0.07, 27.73], [0.02, 3.7, 28.54], [-3.57, 3.73, 28.55], [-1.76, 4.82, 28.82], [-5.33, 4.87, 28.84], [-1.78, 0.76, 29.72], [-5.31, 0.81, 29.73], [-0.03, 2.05, 29.94], [-3.51, 2.07, 29.93], [-1.82, 5.62, 30.89], [-5.29, 5.65, 30.91], [-0.01, 6.84, 31.11], [-3.55, 6.9, 31.11], [0.01, 2.87, 32.0], [-3.58, 2.91, 31.99], [-1.77, 3.96, 32.27], [-5.34, 4.02, 32.33], [-0.02, 7.69, 32.98], [-3.53, 7.61, 33.09], [-0.02, 1.12, 33.3], [-3.51, 1.17, 33.29], [-10.57, 3.69, 6.54], [-7.13, 3.72, 6.53], [-8.86, 5.0, 6.93], [-12.39, 4.61, 7.17], [-8.84, 1.06, 8.27], [-12.4, 1.08, 8.25], [-10.61, 2.12, 8.08], [-7.09, 2.13, 8.06], [-8.86, 5.63, 8.96], [-12.39, 5.74, 8.96], [-7.14, 6.91, 9.29], [-10.57, 6.94, 9.29], [-10.65, 2.83, 10.21], [-7.06, 2.84, 10.19], [-8.86, 4.09, 10.43], [-12.39, 4.14, 10.43], [-7.06, 7.7, 11.35], [-12.41, 0.03, 11.35], [-10.6, 1.15, 11.6], [-7.1, 1.19, 11.61], [-8.86, 4.8, 12.44], [-12.39, 4.85, 12.46], [-7.11, 6.06, 12.79], [-10.59, 6.08, 12.8], [-10.65, 2.04, 13.59], [-7.05, 2.06, 13.6], [-8.86, 3.26, 13.93], [-12.39, 3.31, 13.95], [-7.06, 6.95, 14.78], [-10.64, 6.97, 14.79], [-10.6, 0.38, 15.05], [-7.09, 0.42, 15.06], [-8.86, 4.0, 15.93], [-12.39, 4.06, 15.94], [-7.11, 5.28, 16.18], [-10.59, 5.3, 16.19], [-10.66, 1.19, 17.09], [-7.05, 1.21, 17.1], [-8.86, 2.43, 17.34], [-12.39, 2.49, 17.35], [-7.07, 6.07, 18.22], [-10.64, 6.11, 18.23], [-8.84, 7.23, 18.49], [-12.42, 7.25, 18.5], [-8.86, 3.18, 19.33], [-12.39, 3.22, 19.35], [-7.11, 4.43, 19.69], [-10.59, 4.45, 19.69], [-10.65, 0.41, 20.49], [-7.05, 0.43, 20.49], [-8.86, 1.64, 20.83], [-12.39, 1.69, 20.84], [-7.06, 5.33, 21.68], [-10.64, 5.35, 21.68], [-8.84, 6.47, 21.94], [-12.41, 6.5, 21.95], [-8.86, 2.38, 22.82], [-12.39, 2.44, 22.83], [-7.11, 3.66, 23.07], [-10.59, 3.68, 23.08], [-8.89, 7.27, 23.99], [-12.37, 7.29, 23.99], [-8.86, 0.81, 24.24], [-12.39, 0.87, 24.24], [-7.07, 4.45, 25.12], [-10.64, 4.48, 25.13], [-8.83, 5.6, 25.39], [-12.42, 5.62, 25.39], [-8.86, 1.55, 26.23], [-12.38, 1.6, 26.24], [-7.11, 2.81, 26.58], [-10.59, 2.83, 26.58], [-8.89, 6.5, 27.38], [-12.37, 6.52, 27.38], [-8.86, 0.02, 27.72], [-12.39, 0.07, 27.73], [-7.06, 3.7, 28.55], [-10.64, 3.72, 28.55], [-8.83, 4.83, 28.84], [-12.41, 4.85, 28.83], [-8.86, 0.75, 29.73], [-12.38, 0.82, 29.73], [-7.12, 2.05, 29.93], [-10.58, 2.07, 29.95], [-8.88, 5.62, 30.91], [-12.36, 5.64, 30.88], [-7.09, 6.87, 31.18], [-10.61, 6.89, 31.08], [-7.06, 2.87, 31.98], [-10.62, 2.88, 32.02], [-8.83, 3.97, 32.34], [-12.39, 3.98, 32.27], [-7.07, 7.61, 33.16], [-10.63, 7.59, 33.06], [-7.08, 1.18, 33.36], [-10.61, 1.14, 33.35], [-6.07, 0.38, 44.65], [-5.94, 2.03, 42.3], [-4.5, 1.12, 39.97], [-5.91, 0.21, 37.61], [-5.76, 2.15, 35.38], [-3.24, 0.38, 44.65], [-3.11, 2.03, 42.3], [-1.67, 1.12, 39.97], [-3.08, 0.18, 37.65], [-2.9, 2.0, 35.48], [-3.01, 5.51, 44.65], [-2.88, 7.17, 42.3], [-1.44, 6.26, 39.97], [-2.86, 5.3, 37.59], [-2.74, 6.89, 35.35], [-4.54, 2.94, 44.65], [-4.41, 4.6, 42.3], [-2.97, 3.69, 39.97], [-4.36, 2.8, 37.68], [-4.24, 4.45, 34.87], [-0.41, 0.38, 44.65], [-0.28, 2.03, 42.3], [-13.0, 1.12, 39.97], [-0.24, 0.17, 37.65], [-0.05, 2.01, 35.52], [-0.17, 5.51, 44.65], [-0.05, 7.17, 42.3], [1.39, 6.26, 39.97], [-0.02, 5.3, 37.6], [0.11, 6.92, 35.33], [-1.71, 2.94, 44.65], [-1.58, 4.6, 42.3], [-0.14, 3.69, 39.97], [-1.52, 2.81, 37.7], [-1.38, 4.46, 34.95], [-11.74, 0.38, 44.65], [-11.61, 2.03, 42.3], [-10.17, 1.12, 39.97], [-11.57, 0.2, 37.64], [-11.37, 2.07, 35.48], [-11.5, 5.51, 44.65], [-11.38, 7.17, 42.3], [-9.94, 6.26, 39.97], [-11.34, 5.29, 37.59], [-11.18, 6.87, 35.37], [-13.04, 2.94, 44.65], [-12.91, 4.6, 42.3], [-11.47, 3.69, 39.97], [-12.82, 2.82, 37.71], [-12.7, 4.49, 34.94], [-8.9, 0.38, 44.65], [-8.78, 2.03, 42.3], [-7.34, 1.12, 39.97], [-8.73, 0.18, 37.64], [-8.54, 1.95, 35.4], [-8.67, 5.51, 44.65], [-8.54, 7.17, 42.3], [-7.1, 6.26, 39.97], [-8.52, 5.31, 37.59], [-8.35, 6.91, 35.32], [-10.2, 2.94, 44.65], [-10.08, 4.6, 42.3], [-8.64, 3.69, 39.97], [-9.97, 2.81, 37.69], [-9.77, 4.43, 34.94], [-5.84, 5.51, 44.65], [-5.71, 7.17, 42.3], [-4.27, 6.26, 39.97], [-5.68, 5.3, 37.58], [-5.59, 6.88, 35.29], [-7.37, 2.94, 44.65], [-7.24, 4.6, 42.3], [-5.8, 3.69, 39.97], [-7.18, 2.81, 37.69], [-7.03, 4.62, 34.38]], "largest_force_eV_per_A": 0.029}, "notes_on_the_results": {"known_limit": "Against measurements of liquid metals on crystals with a gap, this method's works of separation did worse than predicting no change. They are those of ideal, clean faces, and can be many times the measured ones, above all on diamond, SiC and nitrides. "}, "run_times": ["structure search with the learned potential PET-MAD and D3 (267 atoms): 543 s on 16 vCPUs (Intel Xeon).", "r²SCAN+rVV10 potentials and edges of a bulk crystal in our DFT code (24 atoms): 6 s on 16 vCPUs (AMD EPYC).", "HSE06 band edges of a bulk crystal in our DFT code (24 atoms): 12 s on 16 vCPUs (AMD EPYC).", "r²SCAN+rVV10 relaxation of a slab in our DFT code, 3 runs (75 to 267 atoms): 46 to 432 s each on 16 vCPUs (AMD EPYC).", "r²SCAN+rVV10 single point of a slab in our DFT code, 3 runs (75 to 267 atoms): 65 to 478 s each on 16 vCPUs (AMD EPYC)."]}